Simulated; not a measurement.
{"subject": "Segregation of Ru to the Σ9 (221)[1-10] symmetric tilt boundary of Cu (fcc)", "series": ["Guests at the Σ9 (221)[1-10] symmetric tilt boundary of Cu (fcc), in which the guest changes", "Ru at the grain boundaries of Cu (fcc), in which the boundary changes", "Ru at the Σ9 (221)[1-10] symmetric tilt boundary of fcc metals, in which the host changes"], "method": "Plane-wave PAW r²SCAN, at a cutoff of 450 eV, with no spin–orbit coupling, zero-point energy or entropy. The periodic cell has 160 sites and one guest for every 0.77 nm² of the boundary, 9.1 Å from its images. Its size is fixed, and its second boundary, whose atoms are held, is 12.2 Å away. The learned potential PET-MAD proposed forms at the boundary from 21 starts. r²SCAN relaxed 6 of those forms, mostly the likeliest to be lowest. The perfect crystal, in a cell of 108 sites, was searched likewise. The starts had the guest both on sites and in holes, and an atom that it replaces goes to the perfect crystal. A guest beside a vacancy wasn't tried, and a large one may lie lower there. Relaxations ran to 0.015 eV/Å, looser than the program's default, on 5 k-points with a Gaussian smearing of 0.25 eV. Each energy is a single point on 31 k-points, at a smearing of 0.15 eV, with a search for lower electronic states, extrapolated to no smearing. In those the program solves a few k-points and interpolates to the rest, which isn't its default, and the search's trials take a coarser mesh. The other cells' meshes are about as dense. The other methods are such single points on r²SCAN's lowest structures, scaled to their own volume of Cu: PBEsol (360 eV, lengths × 0.9964) and RPBE (360 eV, lengths × 1.0269). Neighbours are an element's atoms up to 1.25 times as far as its nearest. A segregation energy is a form's energy less that of the guest's lowest form in the perfect crystal, so a negative one means that the boundary binds it. Whether the guest would dissolve or precipitate isn't tested.", "known_errors": "In our tests on 14 cases in metals, twice the area moved the lowest segregation energy by 0.04 eV on average (6% of the mean size, and at most 0.20 eV), and the change in the work of separation by 0.05 eV on average (5% of the mean size, and at most 0.39 eV). Harder searches on other potentials found a form over 0.05 eV lower, in the bulk or at the boundary, in none of 40 random cases, and on the faces in 1 of 40.", "lab_check": "This sort missed its lab check, of segregation energies in metals. Differences between guests' enthalpies in one metal were off by 0.43 eV, or 139% of their measured size. The median of three of our higher-energy boundaries stood for a polycrystal. Ours is the lowest site's energy at 0 K, while a measurement is made hot, and averages over many sites.", "clean_boundary": {"method": "r²SCAN", "crystal": "fcc", "sigma": 9, "disorientation_deg": 38.94, "energy_J_m2": 0.876, "excess_volume_A": 0.25, "work_of_separation_J_m2": 2.66, "roomiest_hole_radius_A": 1.96, "roomiest_hole_radius_in_the_bulk_A": 1.79, "repeat_in_coincidence_cells": 1, "found_by": "A search of 1,177 trials on interatomic potentials, ranked by the learned PET-MAD, varied the grains' slide, the boundary's number of atoms and its repeat, at the crystal's composition. r²SCAN relaxed the lowest candidates, and this is the lowest of those that ended soundly, or the simplest that ties with it."}, "in_the_perfect_crystal": [{"form": "in place of Cu", "r²SCAN": {"site_without_the_guest": {"neighbours": "12 Cu at a mean 2.53 Å", "Voronoi_volume_A3": 11.4}, "guest_to_neighbours_A": {"Cu": [2.55, 2.55, 2.56, 2.56, 2.56, 2.56, 2.56, 2.56, 2.56, 2.56, 2.56, 2.56]}, "guest_Voronoi_volume_A3": 11.8, "largest_move_of_the_host_A": 0.03, "guest_Bader_charge_e": -0.25, "guest_Hirshfeld_moment_muB": 0.0}, "PBEsol": {"guest_Hirshfeld_moment_muB": 0.0}, "RPBE": {"guest_Hirshfeld_moment_muB": 0.0}}], "at_the_boundary": [{"form": "in place of Cu, 3.4 Å from the plane", "such_places_per_nm2": 10.43, "r²SCAN": {"site_without_the_guest": {"neighbours": "12 Cu at a mean 2.54 Å", "Voronoi_volume_A3": 11.5}, "guest_to_neighbours_A": {"Cu": [2.55, 2.55, 2.55, 2.55, 2.56, 2.56, 2.56, 2.57, 2.58, 2.58, 2.58, 2.58]}, "guest_Voronoi_volume_A3": 11.9, "largest_move_of_the_host_A": 0.09, "guest_Bader_charge_e": -0.23, "guest_Hirshfeld_moment_muB": 0.0, "segregation_energy_eV": 0.02}, "PBEsol": {"guest_Hirshfeld_moment_muB": 0.0}, "RPBE": {"guest_Hirshfeld_moment_muB": 0.0}}, {"form": "in place of Cu, 1.6 Å from the plane", "such_places_per_nm2": 10.43, "r²SCAN": {"site_without_the_guest": {"neighbours": "12 Cu at a mean 2.58 Å", "Voronoi_volume_A3": 12.1}, "guest_to_neighbours_A": {"Cu": [2.52, 2.52, 2.52, 2.53, 2.55, 2.55, 2.61, 2.61, 2.62, 2.62, 2.63, 2.95]}, "guest_Voronoi_volume_A3": 12.6, "largest_move_of_the_host_A": 0.09, "guest_Bader_charge_e": -0.22, "guest_Hirshfeld_moment_muB": 0.0, "segregation_energy_eV": 0.02}}, {"form": "in place of Cu, 2.9 Å from the plane (the tightest site)", "such_places_per_nm2": 10.43, "r²SCAN": {"site_without_the_guest": {"neighbours": "12 Cu at a mean 2.52 Å", "Voronoi_volume_A3": 11.3}, "guest_to_neighbours_A": {"Cu": [2.49, 2.54, 2.54, 2.54, 2.55, 2.56, 2.56, 2.56, 2.56, 2.57, 2.57, 2.57]}, "guest_Voronoi_volume_A3": 11.7, "largest_move_of_the_host_A": 0.06, "guest_Bader_charge_e": -0.23, "guest_Hirshfeld_moment_muB": 0.0, "segregation_energy_eV": 0.05}}, {"form": "in place of Cu, 2.2 Å from the plane", "such_places_per_nm2": 10.43, "r²SCAN": {"site_without_the_guest": {"neighbours": "11 Cu at a mean 2.52 Å", "Voronoi_volume_A3": 12.0}, "guest_to_neighbours_A": {"Cu": [2.5, 2.5, 2.52, 2.52, 2.55, 2.55, 2.57, 2.57, 2.58, 2.58, 2.59]}, "guest_Voronoi_volume_A3": 12.4, "largest_move_of_the_host_A": 0.09, "guest_Bader_charge_e": -0.23, "guest_Hirshfeld_moment_muB": 0.0, "segregation_energy_eV": 0.09}}, {"form": "in place of Cu, 1.1 Å from the plane (the roomiest site)", "such_places_per_nm2": 10.43, "r²SCAN": {"site_without_the_guest": {"neighbours": "10 Cu at a mean 2.50 Å", "Voronoi_volume_A3": 12.4}, "guest_to_neighbours_A": {"Cu": [2.41, 2.5, 2.5, 2.56, 2.57, 2.63, 2.63, 2.64, 2.64, 2.65, 2.84]}, "guest_Voronoi_volume_A3": 13.1, "largest_move_of_the_host_A": 0.17, "guest_Bader_charge_e": -0.15, "guest_Hirshfeld_moment_muB": 0.45, "segregation_energy_eV": 0.1}}, {"form": "in place of Cu, 0.5 Å from the plane", "such_places_per_nm2": 10.43, "r²SCAN": {"site_without_the_guest": {"neighbours": "10 Cu at a mean 2.47 Å", "Voronoi_volume_A3": 11.7}, "guest_to_neighbours_A": {"Cu": [2.42, 2.48, 2.49, 2.52, 2.53, 2.54, 2.54, 2.54, 2.56, 2.56]}, "guest_Voronoi_volume_A3": 12.5, "largest_move_of_the_host_A": 0.13, "guest_Bader_charge_e": -0.24, "guest_Hirshfeld_moment_muB": 0.29, "segregation_energy_eV": 0.29}}], "lowest_form": {"segregation_energy_eV": {"r²SCAN": 0.02, "PBEsol": 0.01, "RPBE": 0.03}, "agreement": "In r²SCAN, PBEsol and RPBE the value is within 0.05 eV of zero."}, "cohesion": {"method": "The cell is parted at the weakest cut that was found for the clean boundary (others may be as weak) by 13 Å of vacuum, with a dipole correction, and relaxed. The change in the work of separation is the guest's energy on the faces less that in its lowest form at the boundary (Rice and Wang's measure), so a positive one strengthens it and a negative one embrittles it. This is ideal brittle parting, with no plasticity, and it matters only as far as the guest gathers there. r²SCAN relaxed 3 of the potential's forms on the faces.", "lab_check": "This sort passed its lab check, of the sign of a guest's effect on cohesion in metals. Most of those measurements are loose, and the size of the change is unchecked.", "with_the_guest_in_its_lowest_form_on_or_just_under_either_face": {"form": "in place of Cu, 1.6 Å beneath the outermost plane of a face", "r²SCAN": {"site_without_the_guest": {"neighbours": "11 Cu at a mean 2.52 Å", "Voronoi_volume_A3": 12.4}, "guest_to_neighbours_A": {"Cu": [2.5, 2.5, 2.52, 2.52, 2.54, 2.54, 2.56, 2.56, 2.59, 2.59, 2.6]}, "guest_Voronoi_volume_A3": 12.7, "largest_move_of_the_host_A": 0.07, "guest_Bader_charge_e": -0.26, "guest_Hirshfeld_moment_muB": 0.0, "change_in_work_function_eV": 0.08, "segregation_energy_eV": 0.07}, "PBEsol": {"guest_Hirshfeld_moment_muB": 0.0}, "RPBE": {"guest_Hirshfeld_moment_muB": 0.0}, "change_in_work_of_separation_eV_per_guest": {"r²SCAN": 0.05, "PBEsol": 0.06, "RPBE": 0.06}, "at_this_coverage": {"r²SCAN": {"J_m2": 0.01, "percent_of_the_clean_work": 0.4}}, "agreement": "In PBEsol and RPBE it raises the work of separation of the boundary. In r²SCAN the value is within 0.05 eV of zero. They span 0.01 eV, or 17% of the largest."}, "with_the_guest_left_where_that_cut_finds_it": "That cut misses the guest, which stays 2.8 Å under a face."}, "structure": {"about": "The lowest form at the boundary, relaxed in r²SCAN, in Å, from the guest outwards. The boundary is normal to z.", "cell": [[5.057, 7.585, 0.0], [-5.057, 7.585, 0.0], [0.0, 0.0, 24.346]], "atoms": "Ru 0.00 0.00 0.00; Cu 1.28 -2.11 -0.64; Cu -1.28 -2.11 -0.65; Cu 0.01 0.92 2.38; Cu -1.27 2.16 0.51; Cu -2.56 0.00 -0.03; Cu 1.28 2.15 0.51; Cu 2.56 0.00 -0.03; Cu -1.27 -1.29 1.83; Cu 1.28 -1.29 1.83; Cu 0.00 -0.84 -2.44; Cu 1.27 1.28 -1.85; Cu -1.28 1.28 -1.85; Cu 0.00 -3.33 1.13; Cu -2.52 0.90 2.31; Cu 2.54 0.90 2.31; Cu 2.53 -0.84 -2.42; Cu -2.53 -0.83 -2.42; Cu 0.00 3.40 -1.27; Cu 0.00 -0.86 3.91; Cu -1.26 2.96 2.81; Cu 1.28 2.96 2.81; Cu -2.52 -3.33 1.13; Cu 2.53 -3.33 1.13; Cu 0.00 -4.19 -1.28; Cu -3.79 -1.28 1.80; Cu 3.80 -1.28 1.80; Cu 3.79 1.27 -1.85; Cu 1.25 0.43 -4.20; Cu 0.01 4.26 1.14; Cu -3.80 1.27 -1.85; Cu 1.26 -2.92 -3.06; Cu -1.28 0.43 -4.20; Cu -1.27 -2.93 -3.06; Cu 2.52 3.40 -1.28; Cu -2.53 3.40 -1.28; Cu -0.01 2.56 -3.63; Cu 2.53 -0.85 3.91; Cu -2.54 -0.85 3.91; Cu 2.52 2.55 -3.64; Cu -0.02 -1.66 -4.84; Cu -2.54 2.56 -3.64; Cu 1.27 -2.90 4.40; Cu -1.27 -2.90 4.40; Cu 0.00 2.51 4.90; Cu -1.25 -4.64 2.81; Cu 1.27 -4.64 2.81; Cu -1.26 -5.44 0.49; Cu 1.26 -5.44 0.49; Cu -1.26 5.49 -0.64; Cu 1.26 5.49 -0.64; Cu 3.78 0.42 -4.20; Cu -3.80 0.43 -4.20; Cu 2.51 -1.66 -4.83; Cu -2.54 -1.66 -4.83; Cu 1.26 4.66 -3.05; Cu -1.27 4.66 -3.05; Cu 1.26 0.46 5.57; Cu -1.26 0.46 5.57; Cu -2.53 2.51 4.91; Cu 2.53 2.51 4.91; Cu -0.02 1.70 -5.97; Cu -0.01 -5.03 -3.64; Cu 0.00 -1.66 6.22; Cu 1.26 4.69 4.41; Cu -1.26 4.69 4.41; Cu 2.51 1.70 -5.97; Cu -2.55 1.70 -5.97; Cu 1.25 -3.75 -5.44; Cu 1.24 -0.42 -6.60; Cu -1.28 -3.75 -5.44; Cu -1.29 -0.42 -6.61; Cu 3.79 0.46 5.58; Cu -3.79 0.46 5.58; Cu 1.25 3.83 -5.44; Cu -1.28 3.83 -5.44; Cu 2.52 -1.66 6.22; Cu -2.53 -1.66 6.22; Cu 0.00 -5.07 4.91; Cu 0.01 -6.69 2.30; Cu 0.00 6.75 -2.42; Cu 0.00 1.71 7.34; Cu 0.00 7.58 -0.03; Cu 3.77 -0.42 -6.61; Cu -3.81 -0.42 -6.61; Cu -0.01 5.92 -4.84; Cu -0.02 -2.47 -7.27; Cu 0.00 6.75 3.90; Cu 1.26 3.79 6.74; Cu 1.26 -3.79 6.74; Cu -1.27 3.79 6.74; Cu -1.27 -3.79 6.74; Cu 2.52 1.70 7.35; Cu -2.53 1.70 7.35; Cu 2.50 -2.47 -7.27; Cu 1.26 -0.39 7.98; Cu -1.27 -0.39 7.98; Cu -2.55 -2.47 -7.27; Cu -0.03 0.89 -8.28; Cu -0.02 -5.89 -5.96; Cu 1.24 2.94 -7.77; Cu -1.29 2.94 -7.77; Cu 0.00 5.93 6.22; Cu 2.50 0.89 -8.28; Cu -2.55 0.89 -8.28; Cu 3.78 -0.39 7.98; Cu -3.80 -0.39 7.98; Cu -0.03 5.11 -7.27; Cu -0.01 -2.52 8.54; Cu 1.24 -4.65 -7.77; Cu -1.29 -4.65 -7.77; Cu 2.52 -2.52 8.55; Cu -2.54 -2.52 8.55; Cu 0.00 -5.88 7.35; Cu 1.26 2.96 9.13; Cu -1.27 2.96 9.13; Cu -0.01 0.88 9.75; Cu 1.24 -2.90 -9.37; Cu -1.29 -2.90 -9.37; Cu -0.02 -0.85 -9.87; Cu -0.01 5.07 8.55; Cu 2.52 0.87 9.75; Cu -2.54 0.87 9.75; Cu 2.50 -0.85 -9.87; Cu -2.55 -0.85 -9.87; Cu 1.25 -4.62 9.13; Cu -1.27 -4.62 9.13; Cu 1.25 -1.23 10.33; Cu -1.28 -1.23 10.34; Cu 1.24 1.32 -10.38; Cu -1.29 1.32 -10.38; Cu 1.24 4.68 -9.37; Cu -1.29 4.68 -9.37; Cu -0.02 -6.69 -8.28; Cu 3.78 -1.23 10.34; Cu -3.81 -1.23 10.34; Cu 3.77 1.32 -10.38; Cu -3.82 1.32 -10.38; Cu -0.01 -3.36 10.90; Cu -0.02 3.37 -11.04; Cu 2.51 -3.36 10.90; Cu -2.54 -3.36 10.91; Cu -0.01 4.22 10.90; Cu 1.25 2.13 11.53; Cu -1.28 2.13 11.54; Cu 2.51 3.37 -11.04; Cu -0.02 -4.21 -11.04; Cu -2.55 3.37 -11.04; Cu -0.01 -6.71 9.75; Cu 1.24 -2.09 -11.68; Cu -1.28 -2.09 -11.68; Cu -0.03 6.73 -9.87; Cu -0.02 0.04 12.14; Cu 2.51 0.04 12.14; Cu -2.55 0.04 12.14; Cu 1.25 -5.45 11.54; Cu -1.28 -5.45 11.54; Cu 1.24 5.49 -11.68; Cu -1.28 5.49 -11.68; Cu -0.02 -7.54 12.14"}, "run_times": ["relaxations with the learned potential PET-MAD, which propose the guest's sites, 3 runs (108 to 160 atoms): 160 to 291 s each on 16 vCPUs (AMD EPYC).", "r²SCAN relaxation, 5 runs (108 to 160 atoms): 95 to 353 s each on 8 vCPUs (AMD EPYC).", "r²SCAN single point, with a search for lower electronic states, in the DFT code (108 atoms): 354 s on 16 vCPUs (AMD EPYC).", "r²SCAN single point, with a search for lower electronic states, in the DFT code, 8 runs (108 to 160 atoms): 28 to 91 s each on one H200.", "PBEsol stresses of the perfect crystal, for its lattice, in the DFT code (1 atoms): 4 s on 16 vCPUs (AMD EPYC).", "PBEsol single point, with a search for lower electronic states, in the DFT code, 2 runs (108 atoms): 319 to 565 s each on 8 vCPUs (AMD EPYC).", "RPBE stresses of the perfect crystal, for its lattice, in the DFT code (1 atoms): 5 s on 16 vCPUs (AMD EPYC).", "RPBE single point, with a search for lower electronic states, in the DFT code, 2 runs (108 atoms): 466 to 758 s each on 8 vCPUs (AMD EPYC).", "r²SCAN relaxation, 6 runs (160 atoms): 563 to 884 s each on 16 vCPUs (AMD EPYC, Intel Xeon).", "r²SCAN relaxation, 2 runs (160 atoms): 10 to 24 s each on one H100.", "r²SCAN single point, with a search for lower electronic states, in the DFT code, 3 runs (160 atoms): 60 to 120 s each on one H100.", "PBEsol single point, with a search for lower electronic states, in the DFT code, 3 runs (160 atoms): 25 to 33 s each on one H200.", "RPBE single point, with a search for lower electronic states, in the DFT code, 3 runs (160 atoms): 28 to 38 s each on one H200.", "r²SCAN relaxation, 4 runs (160 atoms): 13 to 31 s each on one H200.", "PBEsol single point, with a search for lower electronic states, in the DFT code, 2 runs (160 atoms): 36 to 38 s each on one H100.", "RPBE single point, with a search for lower electronic states, in the DFT code, 2 runs (160 atoms): 41 to 43 s each on one H100."]}